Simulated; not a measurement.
{"material": "perovskite BaTiO₃ with 1 Bi for Ba and 1 Sc for Ti in 8 formula units, with its cations in a quasi-random order, stress-free", "wanted": "its energy against competing phases", "series": ["perovskite ATiO₃ with 1 Bi for A and 1 Sc for Ti in 8 formula units, with its cations in a quasi-random order, stress-free: A changes", "perovskite BaTiO₃ with 1 M for Ba and 1 Sc for Ti in 8 formula units, with its cations in a quasi-random order, stress-free: M changes", "perovskite BaTiO₃ with n times 1 Bi for Ba and 1 Sc for Ti, with its cations in a quasi-random order, stress-free: the share changes"], "method": "Plane-wave PAW DFT in VASP 6.6.1 (a patched build, r10 and r13), at 0 K and without spin, in a neutral periodic cell, Ba₇BiTi₇ScO₂₄. It has a cutoff of 600 eV, mostly the GW potentials, a correction for Pulay stress, and 8 k-points, moved a quarter of a step off Γ. Its cations' order is the one in that cell whose pair correlations are nearest to a random alloy's. The learned potential PET-MAD searched for distortions from 34 shaken starts, and PBEsol relaxed its lowest 3 minima and went on from the lowest. Each functional relaxed the atoms and the lattice itself, and went on downhill wherever a vibration at Γ was unstable, alone or with a strain, whose stiffness was taken from the learned potential. So only distortions with this cell's period were tried. Each other phase has its own search and relaxations, in a cell and on a k-mesh of its own. HSE06's energies are for the r²SCAN+rVV10 structures, as PBEsol's on a fine k-mesh plus the hybrid's change from it on a coarse one.", "definitions": "A formula unit is that of the undoped host, BaTiO₃, with its share of any added or missing atoms. Energies have no zero-point or thermal part, and no surfaces. A cell's framework is the bonds of the cations on Ti's sites, up to 1.3 times each one's mean length. The cell counts as its phase while it keeps most of the ideal framework's bonds, gains few others, and keeps roughly its shape, so it may be tilted, distorted, or rebuilt around a dopant. Coordinations are Hoppe's effective ones. Other compounds of these elements, which weren't tried, may lie lower.", "known_errors": ["These energies have no check against measurements for such oxides.", "In four cases, finer k-meshes moved these energies by up to 1.5 meV per formula unit (6% of that difference), and HSE06's by up to 4 meV (1% of that one).", "A doped cell is one arrangement, and not an average over them. So the arrangement, and the cell's shape, can decide the sign of a change, and of a trend with the share.", "The learned potential slightly favours polar forms. Of the first 135 cells that were searched again from another seed, two ended lower, by 1 and 4 meV per formula unit. "], "doubts": ["Some of these results are doubtful; see the notes after them."], "a_formula_unit_could_split_into": {"perovskite BaTiO₃": 0.875, "perovskite BiScO₃": 0.125}, "its energy over the compounds into which it could split, in meV per formula unit": {"r²SCAN+rVV10": 15.0, "PBEsol": 26.4, "LDA": 33.4, "HSE06": 7.8, "methods_agree_on_the_sign": "yes"}, "each_phase_in_r²SCAN+rVV10": {"perovskite": {"space_group": "R3m", "a_b_c_A": [4.02, 4.02, 4.02], "volume_per_formula_unit_A3": 64.96, "mean_bond_A_and_coordination": {"Ba": [2.841, 11.7], "Bi": [2.324, 4.1], "Ti": [1.937, 5.0], "Sc": [2.085, 5.8]}, "framework's_bonds": {"ideal": 48, "lost": 0, "new": 0}, "largest_shift_from_an_ideal_site_A": 0.58, "HSE06_gap_eV": 4.13}, "perovskite BaTiO₃": {"space_group": "R3m", "a_b_c_A": [4.005, 4.005, 4.007], "volume_per_formula_unit_A3": 64.27, "mean_bond_A_and_coordination": {"Ba": [2.829, 11.9], "Ti": [1.952, 5.1]}, "framework's_bonds": {"ideal": 24, "lost": 0, "new": 0}, "largest_shift_from_an_ideal_site_A": 0.19, "HSE06_gap_eV": 3.87}, "perovskite BiScO₃": {"space_group": "R3c", "a_b_c_A": [4.076, 4.076, 4.076], "volume_per_formula_unit_A3": 67.71, "mean_bond_A_and_coordination": {"Bi": [2.366, 5.6], "Sc": [2.103, 5.8]}, "framework's_bonds": {"ideal": 24, "lost": 0, "new": 0}, "largest_shift_from_an_ideal_site_A": 0.75, "HSE06_gap_eV": 4.25}}, "notes_on_the_results": {"doubts": ["The perovskite BiScO₃ cell ends in another form in the LDA than in r²SCAN+rVV10 and PBEsol, so their values are for different structures, in which some distances differ by about 0.6 Å or more, even at one volume."]}, "run_times": ["a search with the learned potential PET-MAD, 3 runs (20 to 40 atoms): 81 to 259 s each on 16 vCPUs (AMD EPYC).", "PBEsol relaxation in VASP, 4 runs (40 atoms): 289 to 719 s each on 32 vCPUs (AMD EPYC, Intel Xeon).", "PBEsol forces on displaced atoms in VASP, 3 runs (40 atoms): 1,745 to 2,982 s each on 32 vCPUs (AMD EPYC, Intel Xeon).", "r²SCAN+rVV10 relaxation in VASP (40 atoms): 2,284 s on 32 vCPUs (AMD EPYC).", "PBEsol permittivity and Born charges by perturbation theory in VASP, 2 runs (40 atoms): 2,316 to 3,119 s each on 32 vCPUs (AMD EPYC, Intel Xeon).", "r²SCAN+rVV10 forces on displaced atoms in VASP, 2 runs (40 atoms): 1,131 to 1,334 s each on 32 vCPUs (AMD EPYC, Intel Xeon).", "LDA relaxation in VASP (40 atoms): 485 s on 32 vCPUs (Intel Xeon).", "LDA forces on displaced atoms in VASP (40 atoms): 1,098 s on 32 vCPUs (AMD EPYC).", "r²SCAN+rVV10 relaxation under constant forces in VASP, 2 runs (40 atoms): 1,665 to 2,096 s each on 32 vCPUs (AMD EPYC).", "r²SCAN+rVV10 levels on a fine mesh in VASP (40 atoms): 1,152 s on 32 vCPUs (AMD EPYC).", "PBEsol relaxation under constant forces in VASP, 2 runs (40 atoms): 518 to 923 s each on 32 vCPUs (AMD EPYC, Intel Xeon).", "PBEsol levels on a fine mesh in VASP, 2 runs (40 atoms): 780 to 1,181 s each on 32 vCPUs (AMD EPYC, Intel Xeon).", "LDA permittivity and Born charges by perturbation theory in VASP (40 atoms): 2,943 s on 32 vCPUs (AMD EPYC).", "LDA relaxation under constant forces in VASP, 2 runs (40 atoms): 534 to 667 s each on 32 vCPUs (Intel Xeon).", "LDA levels on a fine mesh in VASP (40 atoms): 523 s on 32 vCPUs (Intel Xeon).", "HSE06 single point in VASP, 3 runs (20 to 40 atoms): 410 to 1,101 s each on 32 vCPUs (AMD EPYC, Intel Xeon).", "dielectric-dependent hybrid single point in VASP (40 atoms): 796 s on 32 vCPUs (AMD EPYC).", "PBEsol relaxation in VASP, 9 runs (20 atoms): 127 to 335 s each on 16 vCPUs (AMD EPYC, Intel Xeon).", "PBEsol forces on displaced atoms in VASP, 6 runs (20 atoms): 767 to 1,398 s each on 16 vCPUs (AMD EPYC, Intel Xeon).", "r²SCAN+rVV10 relaxation in VASP, 4 runs (20 atoms): 628 to 1,327 s each on 16 vCPUs (AMD EPYC, Intel Xeon).", "PBEsol permittivity and Born charges by perturbation theory in VASP, 3 runs (20 atoms): 1,120 to 1,211 s each on 16 vCPUs (AMD EPYC, Intel Xeon).", "r²SCAN+rVV10 forces on displaced atoms in VASP, 4 runs (20 atoms): 716 to 1,034 s each on 16 vCPUs (AMD EPYC, Intel Xeon).", "LDA relaxation in VASP, 5 runs (20 atoms): 139 to 851 s each on 16 vCPUs (AMD EPYC, Intel Xeon).", "LDA forces on displaced atoms in VASP, 4 runs (20 atoms): 486 to 638 s each on 16 vCPUs (AMD EPYC).", "PBEsol levels on a fine mesh in VASP, 2 runs (20 atoms): 255 to 291 s each on 16 vCPUs (AMD EPYC)."]}